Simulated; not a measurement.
{"title": "B dissolved in Ti₅Si₃, between its sites and at its vacancies", "series": ["B in silicides, at vacancies", "B in silicides, between the sites", "Light impurities in Ti₅Si₃, at Si vacancies", "Light impurities in Ti₅Si₃, at Ti vacancies", "Light impurities in Ti₅Si₃, between the sites"], "method": "Plane-wave PAW DFT in VASP 6.6.1, in a neutral periodic cell of the ideal crystal, of fixed size, with no spin–orbit coupling. The supercells have no spin, though PBEsol tested the guest's main structures for a moment. The learned potentials PET-OMat-S 1.0 and PET-MAD-S 1.6 proposed structures and shaped the optimiser's steps, and give none of the values. r²SCAN relaxed them with quicker settings: a coarse 2×2×2 k-mesh, a smearing of 0.2 eV, a cutoff of 400 eV, and softer PAW datasets, some with fewer semicore shells. Those also gave the guest's force constants, by central differences with the host held still. Its final energies are single points at 500 eV, with the recommended or harder datasets, on a 5×5×4 mesh in the coarse mesh's density (Harris's energy), extrapolated from a smearing of 0.1 eV to none. For those each structure was given any symmetry that it had within 0.1 Å, and stretched to those datasets' lattice, which was relaxed at 800 eV. r²SCAN+rVV10, PBEsol and RPBE gave single points at those structures on the coarse mesh, stretched to each one's own lattice (for r²SCAN+rVV10 only to first order, by the pressure), and take r²SCAN's correction for the mesh and its force constants. Each relaxed its own gases and elements.", "search": "Each potential relaxed the guest from starts all over the crystal and within 2.8 Å of each vacancy, and shook the lowest forms. Forms with a neighbour of another element in the vacancy, and the guest at that neighbour's site, were also sought. r²SCAN screened the unlike low ones by single points, and relaxed the likeliest. A lower form can be missed, and the guest meets no other defect or guest. Twenty random cases were searched again, harder and from another seed but with the same potentials. They gave no lower interstitial, and one trap that was 0.04 eV lower. ", "definitions": "A solution energy is that of putting one guest atom in the crystal, in the lowest form found, and is positive where that costs energy. It's static unless it has the zero-point energies, of the guest and the gas alone. At a vacancy the guest may take the empty site or lie beside it, and the removed atom joins its own pure element (diamond-cubic Si; hexagonal close-packed Ti), so those energies are lower in a crystal that is poor in that element, and the sites are not for one equilibrium. A binding energy is that gained when an interstitial guest meets a vacancy that is already there. A solubility is the guests per host atom in equilibrium with 1 bar of each named gas, for an ideal gas and guests that don't meet. Above about −2 it only says how far the guest's activity must fall for the solution to be dilute, and any compound that the guest forms with the host would cap it. Values at a temperature count the guest's own harmonic vibrations and its equivalent places, but not the host's vibrations, expansion, melting or changes of phase, which can be worth a decade or two. A relaxation volume is the defect's swelling of the crystal at a fixed shape: the rise in the cell's pressure times its volume, over the bulk modulus for an even scaling of the perfect crystal. A free crystal's can differ much where the crystal is anisotropic or its atoms shift under pressure, and a small one even in sign. The strain energy is roughly what the even swelling would release, and hasn't been taken off.", "known_errors": "We found no sound measurement for this sort of guest and host, so these values are unchecked. In tests, a still finer mesh moved solution and binding energies by up to 0.07 eV (6%) in eight cases, harder datasets at 600 eV by up to 0.04 eV (1%) in six, and a self-consistent density moved five solution energies by up to 0.03 eV (1%). Seventeen metals' vacancies were within 3% of a second program's. The fine mesh's own correction can be 0.6 eV (20 to 60%), so the other methods, which borrow it, aren't wholly independent. The cell's size wasn't tested. Relaxation volumes come from the coarse mesh, and were up to 12% off for five interstitials, and probably about 20% for copper's vacancy, though one doubtful test gave 50%.", "host": {"name": "Ti₅Si₃", "structure": "Mn₅Si₃ type", "space_group": "P6_3/mcm (193)", "r²SCAN lattice constants, Å": [7.452, 7.452, 5.116], "r²SCAN bulk modulus, under a uniform stretch with no relaxation, GPa": 154, "supercell": "144 sites, about 13 Å or more from their images", "formation energy, eV per atom": {"r²SCAN": -0.81, "r²SCAN+rVV10": -0.82, "PBEsol": -0.83, "RPBE": -0.75}, "r²SCAN mean Bader charges, e": {"Ti": 1.12, "Si": -1.87}}, "forms": {"as an interstitial": {"solution energy, eV": {"from α-rhombohedral B": {"static": {"r²SCAN": -1.07, "r²SCAN+rVV10": -1.11, "PBEsol": -1.12, "RPBE": -1.0}}, "from B₂H₆, leaving H₂": {"static": {"r²SCAN": -0.94, "r²SCAN+rVV10": -1.08, "PBEsol": -1.06, "RPBE": -0.86}, "with zero-point energies": {"r²SCAN": -1.28, "r²SCAN+rVV10": -1.42, "PBEsol": -1.39, "RPBE": -1.19}}}, "agreement": "r²SCAN, r²SCAN+rVV10, PBEsol and RPBE put the static solution energy from α-rhombohedral B from -1.12 to -1.00 eV, a spread of 11% of r²SCAN's value.", "log₁₀ of the solubility in this form": {"under B₂H₆ and H₂": {"100 °C": {"r²SCAN": 19.8, "r²SCAN+rVV10": 21.6, "PBEsol": 21.3, "RPBE": 18.5}, "400 °C": {"r²SCAN": 12.9, "r²SCAN+rVV10": 13.9, "PBEsol": 13.7, "RPBE": 12.2}, "800 °C": {"r²SCAN": 9.8, "r²SCAN+rVV10": 10.5, "PBEsol": 10.3, "RPBE": 9.3}}}, "r²SCAN's lowest form": {"form": "The guest lies 2.26 Å from the nearest site, which is one of Ti.", "guest's nearest atoms' distances, Å": {"Ti": [2.24, 2.24, 2.24, 2.24, 2.24, 2.24]}, "guest's Bader charge, e": -1.78, "guest's Bader volume, Å³": 14.5, "quanta of the guest's vibrations, meV": [66, 68, 68], "relaxation volume, Å³": 3.2, "strain energy of the fixed cell, eV": 0.0, "atoms around the guest (x y z from it, Å)": "Ti 0.92 1.59 -1.28; Ti -1.83 0.00 -1.28; Ti 0.92 -1.59 -1.28; Ti -0.92 1.59 1.28; Ti 1.83 0.00 1.28; Ti -0.92 -1.59 1.28; Si -1.48 2.56 -1.28; Si 2.95 0.00 -1.28; Si -1.48 -2.56 -1.28; Si 1.48 2.56 1.28; Si -2.95 0.00 1.28; Si 1.48 -2.56 1.28"}}, "at the Si vacancy": {"lone vacancy's formation energy, eV": {"r²SCAN": 4.09, "r²SCAN+rVV10": 4.19, "PBEsol": 4.18, "RPBE": 3.74}, "solution energy, with the making of the vacancy, eV": {"from α-rhombohedral B": {"static": {"r²SCAN": 1.23, "r²SCAN+rVV10": 1.25, "PBEsol": 1.35, "RPBE": 1.21}}, "from B₂H₆, leaving H₂": {"static": {"r²SCAN": 1.36, "r²SCAN+rVV10": 1.28, "PBEsol": 1.4, "RPBE": 1.35}, "with zero-point energies": {"r²SCAN": 0.99, "r²SCAN+rVV10": 0.91, "PBEsol": 1.04, "RPBE": 0.99}}}, "binding energy, eV": {"static": {"r²SCAN": 1.78, "r²SCAN+rVV10": 1.83, "PBEsol": 1.71, "RPBE": 1.53}, "with zero-point energies": {"r²SCAN": 1.81, "r²SCAN+rVV10": 1.86, "PBEsol": 1.74, "RPBE": 1.56}}, "agreement": "r²SCAN, r²SCAN+rVV10, PBEsol and RPBE put the static binding energy from 1.53 to 1.83 eV, a spread of 17% of r²SCAN's value.", "log₁₀ of the vacancies per host atom that would trap half of the guests": {"100 °C": {"r²SCAN": -25.6, "r²SCAN+rVV10": -26.2, "PBEsol": -24.6, "RPBE": -22.2}, "400 °C": {"r²SCAN": -14.8, "r²SCAN+rVV10": -15.1, "PBEsol": -14.2, "RPBE": -12.9}, "800 °C": {"r²SCAN": -9.8, "r²SCAN+rVV10": -10.0, "PBEsol": -9.4, "RPBE": -8.6}}, "in r²SCAN": {"form": "The guest is on a site of Si, 0.1 Å from its centre.", "guest's nearest atoms' distances, Å": {"Ti": [2.39, 2.39, 2.56, 2.56, 2.56, 2.56, 2.63, 2.63, 2.63]}, "guest's Bader charge, e": -1.96, "guest's Bader volume, Å³": 17.1, "quanta of the guest's vibrations, meV": [42, 46, 52], "relaxation volume, Å³": -7.2, "strain energy of the fixed cell, eV": 0.01, "atoms around the guest (x y z from it, Å)": "Ti 2.25 -0.81 0.00; Ti -0.42 -2.35 0.00; Ti 1.33 1.79 1.26; Ti -2.21 -0.26 1.26; Ti 1.33 1.79 -1.26; Ti -2.21 -0.26 -1.26; Ti -1.31 2.28 0.00; Ti 0.45 -0.79 -2.47; Ti 0.45 -0.79 2.47; Si -0.87 1.51 -2.63; Si -0.87 1.51 2.63"}}, "at the Ti vacancy": {"site": "Ti has 2 kinds of site, and its lowest vacancy found is on the Wyckoff site 4d with or without the guest.", "lone vacancy's formation energy, eV": {"r²SCAN": 2.88, "r²SCAN+rVV10": 2.95, "PBEsol": 2.99, "RPBE": 2.66}, "solution energy, with the making of the vacancy, eV": {"from α-rhombohedral B": {"static": {"r²SCAN": 2.89, "r²SCAN+rVV10": 2.87, "PBEsol": 2.61, "RPBE": 2.65}}, "from B₂H₆, leaving H₂": {"static": {"r²SCAN": 3.02, "r²SCAN+rVV10": 2.91, "PBEsol": 2.66, "RPBE": 2.78}, "with zero-point energies": {"r²SCAN": 2.65, "r²SCAN+rVV10": 2.54, "PBEsol": 2.3, "RPBE": 2.43}}}, "binding energy, eV": {"static": {"r²SCAN": -1.08, "r²SCAN+rVV10": -1.04, "PBEsol": -0.74, "RPBE": -0.98}, "with zero-point energies": {"r²SCAN": -1.05, "r²SCAN+rVV10": -1.01, "PBEsol": -0.71, "RPBE": -0.95}}, "agreement": "r²SCAN, r²SCAN+rVV10, PBEsol and RPBE put the static binding energy from -1.08 to -0.74 eV, a spread of 31% of r²SCAN's value.", "note": "The guest is hardly bound, or repelled, at the places tried near that vacancy, and one further off may bind it more.", "in r²SCAN": {"form": "The guest is on a site of Si, 0.14 Å from its centre. An atom of Si (2.2 Å from the guest) stands on a site of Ti.", "guest's nearest atoms' distances, Å": {"Si": [2.24], "Ti": [2.36, 2.43, 2.51, 2.52, 2.6, 2.61, 2.62, 2.65]}, "guest's Bader charge, e": -1.78, "guest's Bader volume, Å³": 15.8, "quanta of the guest's vibrations, meV": [43, 48, 55], "relaxation volume, Å³": -10.0, "strain energy of the fixed cell, eV": 0.02, "atoms around the guest (x y z from it, Å)": "Si 1.15 1.49 1.20; Ti -0.38 -2.33 -0.01; Ti 2.31 -0.77 -0.01; Ti -2.17 -0.23 1.24; Ti -2.16 -0.21 -1.27; Ti 0.51 -0.73 -2.45; Ti 1.41 1.84 -1.21; Ti -1.24 2.31 -0.01; Ti 0.50 -0.78 2.48; Si -0.80 1.56 -2.63; Si -0.86 1.52 2.64"}}}, "run_times": ["a perfect crystal, relaxed in r²SCAN in VASP, 5 runs (2 to 16 atoms): 74 to 978 s each on 32 vCPUs (AMD EPYC, Intel Xeon).", "a perfect crystal, relaxed in PBEsol in VASP, 4 runs (2 to 16 atoms): 35 to 605 s each on 32 vCPUs (AMD EPYC, Intel Xeon).", "a perfect crystal, relaxed in RPBE in VASP, 4 runs (2 to 16 atoms): 33 to 702 s each on 32 vCPUs (AMD EPYC, Intel Xeon).", "a perfect crystal, relaxed in r²SCAN+rVV10 in VASP, 4 runs (2 to 16 atoms): 77 to 1,237 s each on 32 vCPUs (AMD EPYC, Intel Xeon).", "a reference gas, relaxed in r²SCAN in VASP, with its vibrations, 2 runs (2 to 8 atoms): 197 to 926 s each on 16 vCPUs (AMD EPYC).", "a reference gas, relaxed in PBEsol in VASP, with its vibrations, 2 runs (2 to 8 atoms): 195 to 347 s each on 16 vCPUs (AMD EPYC).", "a reference gas, relaxed in RPBE in VASP, with its vibrations, 2 runs (2 to 8 atoms): 90 to 338 s each on 16 vCPUs (AMD EPYC).", "a reference gas, relaxed in r²SCAN+rVV10 in VASP, with its vibrations, 2 runs (2 to 8 atoms): 550 to 2,376 s each on 16 vCPUs (AMD EPYC).", "single points in r²SCAN and r²SCAN+rVV10 in VASP, with Bader charges by critic2, and r²SCAN's levels on the fine mesh, 9 runs (143 to 145 atoms): 4,941 to 15,101 s each on 32 vCPUs (AMD EPYC, Intel Xeon).", "a PBEsol single point in VASP, on the coarse mesh, 9 runs (143 to 145 atoms): 1,165 to 2,103 s each on 16 vCPUs (AMD EPYC, Intel Xeon).", "a RPBE single point in VASP, on the coarse mesh, 9 runs (143 to 145 atoms): 1,519 to 2,696 s each on 16 vCPUs (AMD EPYC, Intel Xeon).", "a search for forms and paths with the learned potential PET-OMat-S 1.0, which only proposes structures (145 atoms): 565 s on 8 vCPUs (AMD EPYC).", "a search for forms and paths with the learned potential PET-MAD-S 1.6, which only proposes structures (145 atoms): 461 s on 8 vCPUs (Intel Xeon).", "the choice of the next runs, with any further paths from the learned potential PET-OMat-S 1.0, 3 runs: 2 s each on 4 vCPUs (AMD EPYC, Intel Xeon).", "a r²SCAN single point in VASP, to screen a proposed structure, 25 runs (143 to 145 atoms): 969 to 2,232 s each on 16 vCPUs (AMD EPYC, Intel Xeon).", "a r²SCAN relaxation in VASP, with the guest's force constants, 3 runs (144 to 145 atoms): 2,553 to 3,759 s each on 32 vCPUs (AMD EPYC).", "a r²SCAN search for a saddle in VASP, with the guest's force constants and a descent to its ends, 3 runs (145 atoms): 5,482 to 12,228 s each on 32 vCPUs (AMD EPYC, Intel Xeon).", "PBEsol single points in VASP, with and without spin, 4 runs (144 to 145 atoms): 2,947 to 4,322 s each on 16 vCPUs (AMD EPYC).", "a search for single sites' forms with the learned potential PET-MAD-S 1.6, which only proposes structures, 2 runs (143 atoms): 590 to 651 s each on 4 vCPUs (AMD EPYC).", "a search for single sites' forms with the learned potential PET-OMat-S 1.0, which only proposes structures, 2 runs (143 atoms): 392 to 451 s each on 4 vCPUs (AMD EPYC).", "a r²SCAN relaxation in VASP, 2 runs (143 atoms): 2,136 to 2,304 s each on 32 vCPUs (AMD EPYC).", "a search for the guest's forms at a vacancy with the learned potential PET-OMat-S 1.0, which only proposes structures, 4 runs (144 atoms): 138 to 498 s each on 8 vCPUs (AMD EPYC, Intel Xeon).", "a search for the guest's forms at a vacancy with the learned potential PET-MAD-S 1.6, which only proposes structures, 2 runs (144 atoms): 210 to 315 s each on 8 vCPUs (Intel Xeon)."]}